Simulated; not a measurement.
{"series": "H in conducting nitrides, at vacancies", "what_changes": "the host", "about": "These values are gathered from the members' own records, and the series may have further members that aren't given here. A pair of members is compared in the methods that have both. The methods disagree on it if two put it in opposite orders, each by more than any stated margin, and it's otherwise too close to tell if one is within that margin. Signs are counted likewise. A percentage is null where the mean size is within the margin. Agreement between methods doesn't show that they're right.", "quantities": [{"quantity": "the static solution energy from the guest's element, with the removed atom going to its own pure element, in eV", "methods_and_checks": ["The guest's element is taken as H₂ gas. Calculated in VASP, in an ideal crystal, at r²SCAN's structures, which began from learned potentials' searches. The other methods are single points. We found no sound measurement for this sort of guest and host, so these values are unchecked."], "members": [{"member": "TiN (N site)", "r²SCAN": 2.66, "r²SCAN+rVV10": 2.8, "PBEsol": 2.27, "RPBE": 1.91}, {"member": "TiN (Ti site)", "r²SCAN": 3.65, "r²SCAN+rVV10": 3.79, "PBEsol": 3.99, "RPBE": 3.44}, {"member": "Ti₂AlN (Al site)", "r²SCAN": 2.13, "r²SCAN+rVV10": 2.18, "PBEsol": 1.98, "RPBE": 2.04}, {"member": "Ti₂AlN (N site)", "r²SCAN": 4.08, "r²SCAN+rVV10": 4.21, "PBEsol": 3.96, "RPBE": 3.42}, {"member": "Ti₂AlN (Ti site)", "r²SCAN": 3.29, "r²SCAN+rVV10": 3.39, "PBEsol": 3.37, "RPBE": 3.1}, {"member": "Ti₂N (N site)", "r²SCAN": 3.66, "r²SCAN+rVV10": 3.78, "PBEsol": 3.7, "RPBE": 3.13}, {"member": "Ti₂N (Ti site)", "r²SCAN": 2.98, "r²SCAN+rVV10": 3.08, "PBEsol": 3.09, "RPBE": 2.83}, {"member": "ordered TiAlN₂ (Al site)", "note": "That vacancy isn't a plain one: when alone a host atom takes another element's site, and with the guest a host atom takes another element's site.", "r²SCAN": 1.35, "r²SCAN+rVV10": 1.44, "PBEsol": 1.61, "RPBE": 1.22}, {"member": "ordered TiAlN₂ (N site)", "r²SCAN": 4.18, "r²SCAN+rVV10": 4.32, "PBEsol": 3.67, "RPBE": 3.27}, {"member": "ordered TiAlN₂ (Ti site)", "note": "That vacancy isn't a plain one: when alone a host atom takes another element's site, and with the guest a host atom takes another element's site.", "r²SCAN": 2.65, "r²SCAN+rVV10": 2.76, "PBEsol": 3.1, "RPBE": 2.57}, {"member": "ordered Ti₂CN (C site)", "note": "That vacancy isn't a plain one: when alone a host atom takes another element's site, and with the guest a host atom takes another element's site.", "r²SCAN": 0.74, "r²SCAN+rVV10": 0.75, "PBEsol": 0.19, "RPBE": 0.47}, {"member": "ordered Ti₂CN (N site)", "r²SCAN": 2.43, "r²SCAN+rVV10": 2.59, "PBEsol": 2.11, "RPBE": 1.66}, {"member": "ordered Ti₂CN (Ti site)", "r²SCAN": 5.31, "r²SCAN+rVV10": 5.44, "PBEsol": 5.54, "RPBE": 5.06}, {"member": "V₂N (N site)", "note": "N has 2 kinds of site, and its lowest vacancy found is on the Wyckoff site 2d with or without the guest.", "r²SCAN": 2.94, "r²SCAN+rVV10": 3.07, "PBEsol": 2.9, "RPBE": 2.37}, {"member": "V₂N (V site)", "r²SCAN": 2.46, "r²SCAN+rVV10": 2.55, "PBEsol": 2.55, "RPBE": 2.39}, {"member": "hexagonal VN (N site)", "r²SCAN": 3.79, "r²SCAN+rVV10": 3.97, "PBEsol": 3.75, "RPBE": 3.13}, {"member": "hexagonal VN (V site)", "r²SCAN": 5.0, "r²SCAN+rVV10": 5.15, "PBEsol": 5.0, "RPBE": 4.55}, {"member": "ZrN (N site)", "r²SCAN": 3.0, "r²SCAN+rVV10": 3.12, "PBEsol": 2.78, "RPBE": 2.37}, {"member": "ZrN (Zr site)", "r²SCAN": 3.33, "r²SCAN+rVV10": 3.52, "PBEsol": 3.85, "RPBE": 3.17}, {"member": "Nb₂N (N site)", "note": "N has 2 kinds of site, and its lowest vacancy found is on the Wyckoff site 2d with or without the guest.", "r²SCAN": 3.01, "r²SCAN+rVV10": 3.14, "PBEsol": 2.98, "RPBE": 2.48}, {"member": "Nb₂N (Nb site)", "r²SCAN": 2.44, "r²SCAN+rVV10": 2.57, "PBEsol": 2.61, "RPBE": 2.39}, {"member": "Nb₄N₃ (N site)", "note": "N has 2 kinds of site, and its lowest vacancy found is on the Wyckoff site 4d with or without the guest. The guest is hardly bound, or repelled, at the places tried near that vacancy, and one further off may bind it more.", "r²SCAN": 1.96, "r²SCAN+rVV10": 2.09, "PBEsol": 1.93, "RPBE": 1.48}, {"member": "Nb₄N₃ (Nb site)", "note": "Nb has 2 kinds of site, and its lowest vacancy found is on the Wyckoff site 4e with or without the guest.", "r²SCAN": 0.98, "r²SCAN+rVV10": 1.14, "PBEsol": 1.2, "RPBE": 0.84}, {"member": "hexagonal NbN (N site)", "r²SCAN": 4.79, "r²SCAN+rVV10": 4.95, "PBEsol": 4.63, "RPBE": 4.07}, {"member": "hexagonal NbN (Nb site)", "r²SCAN": 3.65, "r²SCAN+rVV10": 3.82, "PBEsol": 3.58, "RPBE": 3.24}, {"member": "orthorhombic MoN (Mo site)", "note": "Its own record lists a doubt.", "r²SCAN": 1.32, "PBEsol": 1.77}, {"member": "orthorhombic MoN (N site)", "note": "Its own record lists a doubt.", "r²SCAN": 1.88, "r²SCAN+rVV10": 2.01, "PBEsol": 1.72}, {"member": "HfN (Hf site)", "r²SCAN": 2.57, "r²SCAN+rVV10": 2.79, "PBEsol": 3.09, "RPBE": 2.38}, {"member": "HfN (N site)", "r²SCAN": 3.17, "r²SCAN+rVV10": 3.31, "PBEsol": 3.1, "RPBE": 2.61}, {"member": "Ta₂N (N site)", "note": "N has 2 kinds of site, and its lowest vacancy found is on the Wyckoff site 2d with or without the guest.", "r²SCAN": 2.95, "r²SCAN+rVV10": 3.07, "PBEsol": 2.88, "RPBE": 2.4}, {"member": "Ta₂N (Ta site)", "r²SCAN": 2.02, "r²SCAN+rVV10": 2.16, "PBEsol": 2.18, "RPBE": 1.96}, {"member": "Ta₄N₅ (N site)", "note": "N has 2 kinds of site, and its lowest vacancy found is on the Wyckoff site 8h with or without the guest.", "r²SCAN": 2.56, "r²SCAN+rVV10": 2.71, "PBEsol": 2.66, "RPBE": 2.18}, {"member": "Ta₄N₅ (Ta site)", "r²SCAN": 1.95, "r²SCAN+rVV10": 2.14, "PBEsol": 2.97, "RPBE": 2.11}, {"member": "Ta₅N₆ (N site)", "note": "Its own record lists a doubt.", "r²SCAN": 2.01, "r²SCAN+rVV10": 2.14, "PBEsol": 2.23, "RPBE": 1.67}, {"member": "Ta₅N₆ (Ta site)", "note": "Ta has 2 kinds of site, and its lowest vacancy found is on the Wyckoff site 4d with or without the guest. The guest is hardly bound, or repelled, at the places tried near that vacancy, and one further off may bind it more. Its own record lists a doubt.", "r²SCAN": 0.32, "r²SCAN+rVV10": 0.48, "PBEsol": 1.03, "RPBE": 0.38}, {"member": "ordered Ta₄N₃ (N site)", "note": "N has 2 kinds of site, and its lowest vacancy found is on the Wyckoff site 4d with or without the guest. The guest is hardly bound, or repelled, at the places tried near that vacancy, and one further off may bind it more.", "r²SCAN": 1.82, "r²SCAN+rVV10": 1.93, "PBEsol": 1.73, "RPBE": 1.33}, {"member": "ordered TiTaN₂ (N site)", "note": "Its own record lists a doubt.", "r²SCAN": 1.37, "r²SCAN+rVV10": 1.53, "PBEsol": 2.17, "RPBE": 1.4}, {"member": "ordered TiTaN₂ (Ta site)", "note": "That vacancy isn't a plain one: when alone a host atom takes another element's site, and with the guest a host atom takes another element's site. Its own record lists a doubt.", "r²SCAN": 0.11, "r²SCAN+rVV10": 0.26}, {"member": "ordered TiTaN₂ (Ti site)", "note": "That vacancy isn't a plain one: with the guest a host atom leaves its site. Its own record lists a doubt.", "r²SCAN": 1.83, "r²SCAN+rVV10": 1.97, "PBEsol": 2.92, "RPBE": 2.16}, {"member": "ε-TaN (N site)", "note": "Its own record lists a doubt.", "r²SCAN": 3.88, "r²SCAN+rVV10": 4.0, "PBEsol": 3.64, "RPBE": 3.18}, {"member": "ε-TaN (Ta site)", "note": "Ta has 2 kinds of site, and its lowest vacancy found is on the Wyckoff site 2d with or without the guest. Its own record lists a doubt.", "r²SCAN+rVV10": 2.91, "PBEsol": 2.81, "RPBE": 2.3}, {"member": "θ-TaN (N site)", "r²SCAN": 5.59, "r²SCAN+rVV10": 5.74, "PBEsol": 5.26, "RPBE": 4.75}, {"member": "θ-TaN (Ta site)", "r²SCAN": 3.28, "r²SCAN+rVV10": 3.44, "PBEsol": 3.29, "RPBE": 2.87}, {"member": "NbO-type WN (N site)", "r²SCAN": 2.05, "r²SCAN+rVV10": 2.21, "PBEsol": 2.13, "RPBE": 1.65}, {"member": "NbO-type WN (W site)", "note": "That vacancy isn't a plain one: with the guest a host atom leaves its site.", "r²SCAN": 3.4, "r²SCAN+rVV10": 3.59, "PBEsol": 3.84, "RPBE": 3.33}]}, {"quantity": "the static binding energy of an interstitial guest to the vacancy, positive where they attract, in eV", "methods_and_checks": ["Calculated in VASP, in an ideal crystal, at r²SCAN's structures, which began from learned potentials' searches. The other methods are single points. We found no sound measurement for this sort of guest and host, so these values are unchecked."], "members": [{"member": "TiN (N site)", "r²SCAN": 2.83, "r²SCAN+rVV10": 2.86, "PBEsol": 2.79, "RPBE": 2.66}, {"member": "TiN (Ti site)", "r²SCAN": 1.84, "r²SCAN+rVV10": 1.86, "PBEsol": 1.91, "RPBE": 1.81}, {"member": "Ti₂AlN (Al site)", "r²SCAN": 1.21, "r²SCAN+rVV10": 1.22, "PBEsol": 1.12, "RPBE": 1.14}, {"member": "Ti₂AlN (N site)", "r²SCAN": 0.94, "r²SCAN+rVV10": 0.95, "PBEsol": 1.01, "RPBE": 0.93}, {"member": "Ti₂AlN (Ti site)", "r²SCAN": 0.39, "r²SCAN+rVV10": 0.39, "PBEsol": 0.35, "RPBE": 0.38}, {"member": "Ti₂N (N site)", "r²SCAN": 0.38, "r²SCAN+rVV10": 0.38, "PBEsol": 0.36, "RPBE": 0.33}, {"member": "Ti₂N (Ti site)", "r²SCAN": 0.38, "r²SCAN+rVV10": 0.38, "PBEsol": 0.32, "RPBE": 0.34}, {"member": "ordered TiAlN₂ (Al site)", "note": "That vacancy isn't a plain one: when alone a host atom takes another element's site, and with the guest a host atom takes another element's site.", "r²SCAN": 2.15, "r²SCAN+rVV10": 2.17, "PBEsol": 2.22, "RPBE": 2.06}, {"member": "ordered TiAlN₂ (N site)", "r²SCAN": 2.53, "r²SCAN+rVV10": 2.54, "PBEsol": 2.45, "RPBE": 2.35}, {"member": "ordered TiAlN₂ (Ti site)", "note": "That vacancy isn't a plain one: when alone a host atom takes another element's site, and with the guest a host atom takes another element's site.", "r²SCAN": 2.1, "r²SCAN+rVV10": 2.12, "PBEsol": 2.16, "RPBE": 2.01}, {"member": "ordered Ti₂CN (C site)", "note": "That vacancy isn't a plain one: when alone a host atom takes another element's site, and with the guest a host atom takes another element's site.", "r²SCAN": 2.17, "r²SCAN+rVV10": 2.2, "PBEsol": 2.09, "RPBE": 1.99}, {"member": "ordered Ti₂CN (N site)", "r²SCAN": 2.19, "r²SCAN+rVV10": 2.22, "PBEsol": 2.11, "RPBE": 2.01}, {"member": "ordered Ti₂CN (Ti site)", "r²SCAN": 1.92, "r²SCAN+rVV10": 1.95, "PBEsol": 1.89, "RPBE": 1.8}, {"member": "V₂N (N site)", "note": "N has 2 kinds of site, and its lowest vacancy found is on the Wyckoff site 2d with or without the guest.", "r²SCAN": 0.62, "r²SCAN+rVV10": 0.61, "PBEsol": 0.59, "RPBE": 0.57}, {"member": "V₂N (V site)", "r²SCAN": 0.19, "r²SCAN+rVV10": 0.19, "PBEsol": 0.16, "RPBE": 0.17}, {"member": "hexagonal VN (N site)", "r²SCAN": 0.96, "r²SCAN+rVV10": 0.98, "PBEsol": 0.94, "RPBE": 0.89}, {"member": "hexagonal VN (V site)", "r²SCAN": 0.52, "r²SCAN+rVV10": 0.53, "PBEsol": 0.58, "RPBE": 0.54}, {"member": "ZrN (N site)", "r²SCAN": 1.87, "r²SCAN+rVV10": 1.9, "PBEsol": 1.99, "RPBE": 1.81}, {"member": "ZrN (Zr site)", "r²SCAN": 0.66, "r²SCAN+rVV10": 0.69, "PBEsol": 0.94, "RPBE": 0.77}, {"member": "Nb₂N (N site)", "note": "N has 2 kinds of site, and its lowest vacancy found is on the Wyckoff site 2d with or without the guest.", "r²SCAN": 0.61, "r²SCAN+rVV10": 0.61, "PBEsol": 0.58, "RPBE": 0.57}, {"member": "Nb₂N (Nb site)", "r²SCAN": 0.42, "r²SCAN+rVV10": 0.42, "PBEsol": 0.32, "RPBE": 0.37}, {"member": "Nb₄N₃ (N site)", "note": "N has 2 kinds of site, and its lowest vacancy found is on the Wyckoff site 4d with or without the guest. The guest is hardly bound, or repelled, at the places tried near that vacancy, and one further off may bind it more.", "r²SCAN": 0.04, "r²SCAN+rVV10": 0.03, "PBEsol": -0.24, "RPBE": -0.12}, {"member": "Nb₄N₃ (Nb site)", "note": "Nb has 2 kinds of site, and its lowest vacancy found is on the Wyckoff site 4e with or without the guest.", "r²SCAN": 0.2, "r²SCAN+rVV10": 0.21, "PBEsol": -0.05, "RPBE": 0.06}, {"member": "hexagonal NbN (N site)", "r²SCAN": 0.47, "r²SCAN+rVV10": 0.5, "PBEsol": 0.7, "RPBE": 0.53}, {"member": "hexagonal NbN (Nb site)", "r²SCAN": 0.66, "PBEsol": 0.76, "RPBE": 0.67}, {"member": "orthorhombic MoN (Mo site)", "note": "Its own record lists a doubt.", "r²SCAN": 1.58, "r²SCAN+rVV10": 1.6, "PBEsol": 1.5}, {"member": "orthorhombic MoN (N site)", "note": "Its own record lists a doubt.", "r²SCAN": 2.16, "r²SCAN+rVV10": 2.21, "PBEsol": 2.49, "RPBE": 2.22}, {"member": "HfN (Hf site)", "r²SCAN": 0.28, "r²SCAN+rVV10": 0.32, "PBEsol": 0.63, "RPBE": 0.38}, {"member": "HfN (N site)", "r²SCAN": 1.67, "r²SCAN+rVV10": 1.71, "PBEsol": 1.78, "RPBE": 1.55}, {"member": "Ta₂N (N site)", "note": "N has 2 kinds of site, and its lowest vacancy found is on the Wyckoff site 2d with or without the guest.", "r²SCAN": 0.67, "PBEsol": 0.63, "RPBE": 0.61}, {"member": "Ta₂N (Ta site)", "r²SCAN": 0.73, "r²SCAN+rVV10": 0.73, "PBEsol": 0.6, "RPBE": 0.67}, {"member": "Ta₄N₅ (N site)", "note": "N has 2 kinds of site, and its lowest vacancy found is on the Wyckoff site 8h with or without the guest.", "r²SCAN": 1.41, "r²SCAN+rVV10": 1.44, "PBEsol": 1.34, "RPBE": 1.29}, {"member": "Ta₄N₅ (Ta site)", "r²SCAN": 1.16, "r²SCAN+rVV10": 1.18, "PBEsol": 1.12, "RPBE": 1.08}, {"member": "Ta₅N₆ (N site)", "note": "Its own record lists a doubt.", "r²SCAN": 1.12, "r²SCAN+rVV10": 1.13, "PBEsol": 1.28, "RPBE": 1.16}, {"member": "Ta₅N₆ (Ta site)", "note": "Ta has 2 kinds of site, and its lowest vacancy found is on the Wyckoff site 4d with or without the guest. The guest is hardly bound, or repelled, at the places tried near that vacancy, and one further off may bind it more. Its own record lists a doubt.", "r²SCAN": 0.08, "r²SCAN+rVV10": 0.09, "PBEsol": 0.51, "RPBE": 0.27}, {"member": "ordered Ta₄N₃ (N site)", "note": "N has 2 kinds of site, and its lowest vacancy found is on the Wyckoff site 4d with or without the guest. The guest is hardly bound, or repelled, at the places tried near that vacancy, and one further off may bind it more.", "r²SCAN": 0.08, "r²SCAN+rVV10": 0.07, "PBEsol": -0.16, "RPBE": -0.05}, {"member": "ordered TiTaN₂ (N site)", "note": "Its own record lists a doubt.", "r²SCAN": 2.31, "r²SCAN+rVV10": 2.36, "PBEsol": 2.79, "RPBE": 2.41}, {"member": "ordered TiTaN₂ (Ta site)", "note": "That vacancy isn't a plain one: when alone a host atom takes another element's site, and with the guest a host atom takes another element's site. Its own record lists a doubt.", "r²SCAN": 1.03, "r²SCAN+rVV10": 1.12}, {"member": "ordered TiTaN₂ (Ti site)", "note": "That vacancy isn't a plain one: with the guest a host atom leaves its site. Its own record lists a doubt.", "r²SCAN": 1.07, "r²SCAN+rVV10": 1.15, "PBEsol": 1.44, "RPBE": 1.15}, {"member": "ε-TaN (N site)", "note": "Its own record lists a doubt.", "r²SCAN": 0.73, "r²SCAN+rVV10": 0.73, "PBEsol": 0.76, "RPBE": 0.73}, {"member": "ε-TaN (Ta site)", "note": "Ta has 2 kinds of site, and its lowest vacancy found is on the Wyckoff site 2d with or without the guest. Its own record lists a doubt.", "r²SCAN+rVV10": 1.31, "PBEsol": 1.25, "RPBE": 1.2}, {"member": "θ-TaN (N site)", "r²SCAN": 0.45, "r²SCAN+rVV10": 0.48, "PBEsol": 0.61, "RPBE": 0.5}, {"member": "θ-TaN (Ta site)", "r²SCAN": 1.29, "r²SCAN+rVV10": 1.32, "PBEsol": 1.24, "RPBE": 1.24}, {"member": "NbO-type WN (N site)", "r²SCAN": 1.14, "r²SCAN+rVV10": 1.13, "PBEsol": 0.94, "RPBE": 1.04}, {"member": "NbO-type WN (W site)", "note": "That vacancy isn't a plain one: with the guest a host atom leaves its site.", "r²SCAN": 0.81, "r²SCAN+rVV10": 0.75, "PBEsol": 0.55, "RPBE": 0.63}]}]}